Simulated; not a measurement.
{"series": "Reactions with N2H4 in the gas: addition, by its H–NH2NH, at a precursor's (CH3)3CN", "what_changes": "the precursor, which may be a fragment of one or the product of its earlier exchanges, and may never have been made", "about": "These values are gathered from the members' own records, and the series may have further members that aren't given here. A pair of members is compared in the methods that have both. The methods disagree on it if two put it in opposite orders, each by more than any stated margin, and it's otherwise too close to tell if one is within that margin. Signs are counted likewise. A percentage is null where the mean size is within the margin. Agreement between methods doesn't show that they're right.", "quantities": [{"quantity": "the reaction's enthalpy at 298 K, in kJ/mol", "methods_and_checks": ["Single points in def2-TZVPD in PySCF, on ωB97X-D3(BJ) structures (or in a few cases ωB97X-V's) that the learned potential OrbMol-v2 proposed, with harmonic thermal terms. Each is one reaction of free molecules in the gas, which was listed by rule, and the pair may react faster in another way. Against measurements on small molecules, ωB97M-V missed three of our five marks. Its reaction enthalpies are off by 7 kJ/mol on average (8%) in 27 cases with no transition metal, which passed, and by 20 (24%) in 14 with one, which missed. Its 16 rates of abstraction are off threefold on average, which passed. Its 12 other rates are off twentyfold, and their changes between like cases by 106%, which missed. The worst are its only two of transition metals: Ti(NMe2)4 with NH3 is ten million times too slow, for no known reason, and Fe(CO)4 with H2, which changes spin, 20,000 times too fast. Its 20 activation energies are off by 7 kJ/mol (42%), which missed. In that order CCSD(T), which lacks that Ti case, is off by 6%, 16%, elevenfold, eightfold and 21%. Four more cases have no calculated rate. Nearly all the rates are of silanes and germanes, and none is of Mo, W, Ru, Rh or Ir, nor of an exchange between centres, a silylation, an addition to an oxo or a transfer of O."], "members": [{"member": "Mo((CH3)3CN)2(N(CH3)2)2 + N2H4 → Mo((CH3)3CNH)((CH3)3CN)(N(CH3)2)2(NH2NH)", "note": "Its own record has doubts.", "ωB97M-V": 17.3, "PW6B95-D3(BJ)": 17.1, "PBE0-D3(BJ)": 17.9, "r²SCAN-D4": 4.5}, {"member": "Mo((CH3)3CN)2Cl2 + N2H4 → Mo((CH3)3CNH)((CH3)3CN)(NH2NH)Cl2", "note": "Its own record has doubts.", "ωB97M-V": -70.5, "PW6B95-D3(BJ)": -65.7, "PBE0-D3(BJ)": -65.1, "r²SCAN-D4": -68.3}, {"member": "Nb((CH3)3CN)(N(CH3)2)3 + N2H4 → Nb((CH3)3CNH)(N(CH3)2)3(NH2NH)", "note": "Its own record has doubts.", "ωB97M-V": -37.0, "PW6B95-D3(BJ)": -34.4, "PBE0-D3(BJ)": -32.9, "r²SCAN-D4": -46.8}, {"member": "Ta((CH3)3CN)(N(CH3)2)3 + N2H4 → Ta((CH3)3CNH)(N(CH3)2)3(NH2NH)", "note": "Its own record has doubts.", "ωB97M-V": -67.0, "PW6B95-D3(BJ)": -60.1, "PBE0-D3(BJ)": -58.3, "r²SCAN-D4": -68.8}, {"member": "W((CH3)3CN)2(N(CH3)2)2 + N2H4 → W((CH3)3CNH)((CH3)3CN)(N(CH3)2)2(NH2NH)", "note": "Its own record has doubts.", "ωB97M-V": -11.4, "PW6B95-D3(BJ)": -9.3, "PBE0-D3(BJ)": -8.8, "r²SCAN-D4": -18.4}], "agreement": {"margin": 4.0, "all methods": {"on_each_member's_sign": {"agree": 5, "disagree": 0}, "on_each_pair's_order": {"agree": 9, "disagree": 0, "too_close_to_tell": 1}}, "PW6B95-D3(BJ) against ωB97M-V": {"on_each_member's_sign": {"agree": 5, "disagree": 0}, "on_each_pair's_order": {"agree": 9, "disagree": 0, "too_close_to_tell": 1}, "mean_difference": 3.24, "mean_absolute_difference_as_percent_of_the_mean_size": 8.2, "mean_absolute_difference_in_changes_between_members_as_percent_of_their_mean_size": 7.3}, "PBE0-D3(BJ) against ωB97M-V": {"on_each_member's_sign": {"agree": 5, "disagree": 0}, "on_each_pair's_order": {"agree": 9, "disagree": 0, "too_close_to_tell": 1}, "mean_difference": 4.28, "mean_absolute_difference_as_percent_of_the_mean_size": 10.5, "mean_absolute_difference_in_changes_between_members_as_percent_of_their_mean_size": 8.2}, "r²SCAN-D4 against ωB97M-V": {"on_each_member's_sign": {"agree": 5, "disagree": 0}, "on_each_pair's_order": {"agree": 9, "disagree": 0, "too_close_to_tell": 1}, "mean_difference": -5.84, "mean_absolute_difference_as_percent_of_the_mean_size": 16.5, "mean_absolute_difference_in_changes_between_members_as_percent_of_their_mean_size": 16.4}}}, {"quantity": "the enthalpy of the fastest path's highest saddle over the free reactants at 298 K, in kJ/mol", "methods_and_checks": ["Single points in def2-TZVPD in PySCF, on ωB97X-D3(BJ) structures (or in a few cases ωB97X-V's) that the learned potential OrbMol-v2 proposed, with harmonic thermal terms. Each is one reaction of free molecules in the gas, which was listed by rule, and the pair may react faster in another way. Against measurements on small molecules, ωB97M-V missed three of our five marks. Its reaction enthalpies are off by 7 kJ/mol on average (8%) in 27 cases with no transition metal, which passed, and by 20 (24%) in 14 with one, which missed. Its 16 rates of abstraction are off threefold on average, which passed. Its 12 other rates are off twentyfold, and their changes between like cases by 106%, which missed. The worst are its only two of transition metals: Ti(NMe2)4 with NH3 is ten million times too slow, for no known reason, and Fe(CO)4 with H2, which changes spin, 20,000 times too fast. Its 20 activation energies are off by 7 kJ/mol (42%), which missed. In that order CCSD(T), which lacks that Ti case, is off by 6%, 16%, elevenfold, eightfold and 21%. Four more cases have no calculated rate. Nearly all the rates are of silanes and germanes, and none is of Mo, W, Ru, Rh or Ir, nor of an exchange between centres, a silylation, an addition to an oxo or a transfer of O."], "members": [{"member": "Mo((CH3)3CN)2(N(CH3)2)2 + N2H4 → Mo((CH3)3CNH)((CH3)3CN)(N(CH3)2)2(NH2NH)", "note": "Its own record has doubts.", "ωB97M-V": 98.4, "PW6B95-D3(BJ)": 98.5, "PBE0-D3(BJ)": 88.9, "r²SCAN-D4": 77.9}, {"member": "Mo((CH3)3CN)2Cl2 + N2H4 → Mo((CH3)3CNH)((CH3)3CN)(NH2NH)Cl2", "note": "Its own record has doubts.", "ωB97M-V": 55.5, "PW6B95-D3(BJ)": 55.2, "PBE0-D3(BJ)": 48.2, "r²SCAN-D4": 38.9}, {"member": "Nb((CH3)3CN)(N(CH3)2)3 + N2H4 → Nb((CH3)3CNH)(N(CH3)2)3(NH2NH)", "note": "Its own record has doubts.", "ωB97M-V": 70.4, "PW6B95-D3(BJ)": 75.6, "PBE0-D3(BJ)": 63.2, "r²SCAN-D4": 52.8}, {"member": "Ta((CH3)3CN)(N(CH3)2)3 + N2H4 → Ta((CH3)3CNH)(N(CH3)2)3(NH2NH)", "note": "Its own record has doubts.", "ωB97M-V": 49.3, "PW6B95-D3(BJ)": 56.7, "PBE0-D3(BJ)": 44.6, "r²SCAN-D4": 36.2}, {"member": "W((CH3)3CN)2(N(CH3)2)2 + N2H4 → W((CH3)3CNH)((CH3)3CN)(N(CH3)2)2(NH2NH)", "note": "Its own record has doubts.", "ωB97M-V": 74.5, "PW6B95-D3(BJ)": 76.2, "PBE0-D3(BJ)": 71.1, "r²SCAN-D4": 63.4}], "agreement": {"margin": 4.0, "all methods": {"on_each_member's_sign": {"agree": 5, "disagree": 0}, "on_each_pair's_order": {"agree": 8, "disagree": 0, "too_close_to_tell": 2}}, "PW6B95-D3(BJ) against ωB97M-V": {"on_each_member's_sign": {"agree": 5, "disagree": 0}, "on_each_pair's_order": {"agree": 8, "disagree": 0, "too_close_to_tell": 2}, "mean_difference": 2.82, "mean_absolute_difference_as_percent_of_the_mean_size": 4.2, "mean_absolute_difference_in_changes_between_members_as_percent_of_their_mean_size": 17.5}, "PBE0-D3(BJ) against ωB97M-V": {"on_each_member's_sign": {"agree": 5, "disagree": 0}, "on_each_pair's_order": {"agree": 9, "disagree": 0, "too_close_to_tell": 1}, "mean_difference": -6.42, "mean_absolute_difference_as_percent_of_the_mean_size": 9.2, "mean_absolute_difference_in_changes_between_members_as_percent_of_their_mean_size": 12.6}, "r²SCAN-D4 against ωB97M-V": {"on_each_member's_sign": {"agree": 5, "disagree": 0}, "on_each_pair's_order": {"agree": 9, "disagree": 0, "too_close_to_tell": 1}, "mean_difference": -15.8, "mean_absolute_difference_as_percent_of_the_mean_size": 22.7, "mean_absolute_difference_in_changes_between_members_as_percent_of_their_mean_size": 19.9}}}]}